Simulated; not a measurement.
{"material": "amorphous Si₇₁Sc₂₉ oxynitride with 11% N", "family": "silicate, aluminate and oxynitride glasses", "design": {"Al": 0, "Mg": 0, "Sr": 0, "La": 0, "Y": 0, "Sc": 29, "Ta": 0, "Ti": 0, "nitrogen": 11}, "nominal_atomic_percent": {"Si": 25.74, "Sc": 10.51, "O": 56.73, "N": 7.01}, "method": "One small cell of this glass, which a learned potential quenched from the melt. r²SCAN in the DFT code relaxed the atoms without spin, in a cell whose volume the potential had set, and HSE06 was run on the result. A gap lies between a cell's highest filled and lowest empty levels at Γ, so tail and defect states count. The formation energy is from the elements' crystals and O₂ and N₂ molecules, with no correction. The quench is many orders of magnitude faster than any real melt's, and the glass has no hydrogen or pores, so a deposited film may be denser or lighter. This composition may crystallise, unmix or lose nitrogen when it is really melted.", "check_against_measurements": "None of these values has been checked against measurements.", "atoms_in_the_cell": {"N": 6, "O": 45, "Sc": 8, "Si": 21}, "shows_crystalline_order": false, "formation_energy_ev_per_atom": -2.81, "r2scan_gap_ev": 3.427, "hse06_gap_ev": 4.648, "relaxation": {"converged": true, "steps": 7, "energy_change_ev": -0.139, "largest_force_left_ev_per_angstrom": 0.033}, "structure_from_the_learned_potential": {"cubic_cell_side_angstrom": 10.278, "positions_angstrom": {"N": [[3.799, 4.025, 1.316], [4.933, 2.001, 3.455], [3.79, 9.883, 2.205], [3.021, 3.511, 8.085], [6.173, 8.697, 0.718], [0.963, 1.541, 7.701]], "O": [[0.902, 5.744, 4.816], [1.44, 8.543, 1.225], [6.238, 3.008, 1.123], [7.54, 8.358, 5.005], [0.481, 4.249, 7.396], [2.911, 2.04, 5.87], [9.588, 4.21, 3.275], [0.581, 3.018, 9.739], [8.598, 6.04, 4.681], [2.841, 7.396, 5.545], [9.277, 9.911, 8.359], [1.785, 8.586, 8.319], [9.728, 0.133, 0.642], [4.038, 9.809, 4.849], [5.559, 4.333, 3.401], [5.239, 3.092, 6.042], [1.873, 8.69, 3.692], [1.093, 0.53, 2.535], [1.649, 9.971, 5.909], [7.841, 0.541, 5.457], [2.028, 6.01, 0.99], [6.413, 9.942, 7.71], [10.212, 6.669, 2.54], [5.731, 2.592, 8.815], [7.46, 3.08, 4.619], [9.006, 1.852, 2.626], [4.305, 8.055, 7.597], [3.236, 4.755, 5.662], [6.258, 10.015, 3.449], [10.064, 7.202, 10.213], [5.082, 0.85, 0.358], [5.458, 5.494, 8.724], [8.48, 2.179, 7.538], [8.013, 4.932, 8.299], [7.244, 7.46, 8.368], [7.093, 6.14, 0.376], [6.06, 6.446, 5.481], [6.856, 6.978, 2.846], [3.65, 9.081, 9.973], [3.463, 0.25, 7.759], [4.637, 6.604, 1.427], [3.061, 5.869, 3.35], [9.828, 2.409, 5.187], [8.944, 9.684, 3.212], [7.579, 1.14, 9.928]], "Sc": [[7.408, 9.319, 9.315], [9.552, 1.572, 9.36], [6.033, 7.993, 6.82], [9.662, 0.793, 6.468], [6.584, 1.533, 7.186], [0.352, 8.936, 9.531], [4.396, 4.068, 9.477], [8.956, 4.07, 6.843]], "Si": [[6.195, 7.117, 1.344], [4.737, 9.589, 0.761], [2.644, 8.93, 5.075], [2.52, 5.946, 4.854], [7.176, 6.836, 4.417], [1.318, 3.178, 8.289], [4.717, 0.273, 3.512], [5.011, 3.291, 2.205], [2.282, 0.911, 6.872], [9.935, 5.697, 3.791], [2.111, 9.537, 2.351], [8.974, 2.854, 3.905], [6.207, 1.895, 10.21], [9.756, 0.459, 2.234], [5.814, 3.131, 4.471], [3.398, 5.604, 1.794], [7.653, 9.788, 4.223], [3.324, 9.0, 8.403], [3.56, 3.415, 6.471], [6.987, 5.951, 9.014], [0.76, 6.994, 1.183]]}}, "structure_relaxed_by_dft": {"cubic_cell_side_angstrom": 10.278, "positions_angstrom": {"N": [[3.811, 4.053, 1.272], [4.891, 2.003, 3.45], [3.784, 9.878, 2.197], [3.038, 3.475, 8.056], [6.171, 8.721, 0.72], [0.973, 1.523, 7.699]], "O": [[0.89, 5.708, 4.807], [1.435, 8.554, 1.204], [6.22, 2.982, 1.16], [7.454, 8.388, 5.013], [0.515, 4.241, 7.434], [2.9, 1.993, 5.844], [9.548, 4.22, 3.265], [0.616, 2.989, 9.746], [8.626, 6.115, 4.645], [2.854, 7.345, 5.547], [9.264, 9.931, 8.38], [1.788, 8.58, 8.301], [9.755, 0.143, 0.674], [4.057, 9.759, 4.829], [5.519, 4.333, 3.408], [5.233, 3.057, 6.037], [1.906, 8.629, 3.673], [1.093, 0.496, 2.593], [1.684, 9.918, 5.901], [7.832, 0.565, 5.46], [2.056, 6.036, 0.916], [6.417, 9.972, 7.715], [10.249, 6.646, 2.503], [5.775, 2.602, 8.848], [7.426, 3.082, 4.586], [9.024, 1.84, 2.682], [4.324, 8.039, 7.609], [3.217, 4.683, 5.586], [6.259, 10.062, 3.431], [10.069, 7.212, 10.185], [5.049, 0.859, 0.321], [5.464, 5.508, 8.747], [8.485, 2.204, 7.578], [8.025, 4.989, 8.304], [7.218, 7.487, 8.379], [7.092, 6.168, 0.386], [6.123, 6.392, 5.517], [6.822, 6.993, 2.855], [3.637, 9.072, 9.978], [3.479, 0.234, 7.754], [4.621, 6.636, 1.418], [3.026, 5.878, 3.316], [9.798, 2.512, 5.255], [8.93, 9.677, 3.231], [7.585, 1.127, 9.963]], "Sc": [[7.422, 9.341, 9.305], [9.557, 1.577, 9.408], [6.034, 7.975, 6.816], [9.633, 0.862, 6.503], [6.589, 1.551, 7.237], [0.371, 8.947, 9.514], [4.409, 4.078, 9.446], [9.016, 4.12, 6.89]], "Si": [[6.18, 7.138, 1.343], [4.729, 9.601, 0.749], [2.662, 8.88, 5.062], [2.508, 5.914, 4.829], [7.172, 6.851, 4.415], [1.347, 3.147, 8.3], [4.704, 0.272, 3.5], [4.972, 3.305, 2.205], [2.285, 0.868, 6.865], [9.937, 5.702, 3.761], [2.11, 9.513, 2.348], [8.961, 2.871, 3.932], [6.218, 1.885, 10.245], [9.765, 0.451, 2.268], [5.789, 3.121, 4.457], [3.395, 5.619, 1.765], [7.635, 9.809, 4.234], [3.332, 8.986, 8.4], [3.541, 3.367, 6.441], [6.986, 5.977, 9.031], [0.777, 6.99, 1.143]]}}, "run_times": ["a learned potential's quench at 7 K/ps in LAMMPS, 4 melts to a run, 4 runs (400 atoms): 3,263 to 3,825 s each on 4 vCPUs (AMD EPYC).", "a learned potential's quench of 6 small cells in LAMMPS (80 atoms): 218 s on 4 vCPUs (AMD EPYC).", "r²SCAN relaxation, 6 runs (80 atoms): 21 to 178 s each on 16 vCPUs (AMD EPYC, Intel Xeon).", "r²SCAN single point, 6 runs (80 atoms): 6 to 24 s each on 16 vCPUs (AMD EPYC, Intel Xeon).", "HSE06 single point, 6 runs (80 atoms): 14 to 49 s each on 16 vCPUs (AMD EPYC, Intel Xeon)."]}